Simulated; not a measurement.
{"title": "Diffusion of Sn through MoP, as an interstitial", "series": ["Guests in MoP, between the sites", "Sn in conducting borides, oxides and phosphides, between the sites"], "method": "Plane-wave PAW DFT in our DFT code, in a neutral periodic cell of the ideal crystal, of fixed size, at 0 K, with no zero-point energy or spin–orbit coupling. The learned potential PET-OMat-S 1.0 proposed starting structures, and gives none of the values. r²SCAN relaxed them with quicker settings: a 2×2×2 k-mesh, a smearing of 0.2 eV, coarser grids, larger cores for a host's late metals, and plane waves that fade out around 390 eV. r²SCAN's energies are single points at those structures, on a 5×5×5 mesh (interpolated from a coarser one) with that cutoff at 450 eV and a search for lower electronic and magnetic states, and are extrapolated from a smearing of 0.1 eV to none. PBEsol, RPBE and optB86b-vdW gave single points on the coarse mesh, with spin only where r²SCAN has moments and with those structures stretched to each one's own lattice, and take r²SCAN's correction for the mesh.", "search": "The potential found 19 forms and tried 136 paths between them. r²SCAN then made 31 relaxations, screened the saddles that could matter by single points, and made 22 climbing-image elastic bands, from bent starts. No saddle's vibrations were calculated. The search lets the guest push out a host atom that stays near, but adds no other defect to the ideal crystal. This is diffusion through the perfect lattice, while in a real film grain boundaries are often much faster.", "definitions": "The migration barrier is the highest saddle of the lowest path found on which the guest can travel without end, over the defect's lowest form. The highest saddle over the guest's own element is the solution energy plus the barrier. The guest comes from white (β) Sn. A relaxation volume is by how much the defect would swell the crystal at a fixed shape (which the bulk modulus also assumes), and directions are on the conventional cell's three axes.", "known_errors": "Interstitials' barriers in compounds haven't been checked against measurements. In tests, a final mesh 1.6 times as dense moved 9 barriers by 0.01 eV on average (0.4% of their size, and 0.03 eV at most), and 21 vacancies' formation energies by 0.03 eV on average (1.4% of their size, and 0.13 eV at most). Cells of twice the size moved 14 barriers by 0.09 eV on average (3.0% of their size, and 0.39 eV at most), and 12 vacancies' formation energies by 0.07 eV on average (2.3% of their size, and 0.29 eV at most). VASP in our DFT code's place moved 7 barriers by 0.01 eV on average (0.3% of their size, and 0.02 eV at most), and 4 vacancies' formation energies by 0.01 eV on average (0.3% of their size, and 0.02 eV at most). The search can miss a lower path or form. Of 53 routes that a test searched again, twice as hard and with other potentials, 4 ended with a saddle or a resting form over 0.1 eV lower, and 2 with one that much higher, by up to 23% of the barrier. ", "host": {"name": "MoP", "structure": "WC type", "space_group": "P-6m2 (187)", "r²SCAN lattice constants, Å": [3.236, 3.236, 3.181], "r²SCAN bulk modulus, GPa": 233, "supercell": "128 sites, at least 12.73 Å from their images", "formation energy, eV per atom": {"r²SCAN": -0.71, "PBEsol": -0.76, "RPBE": -0.63, "optB86b-vdW": -0.69}, "r²SCAN mean Bader charges, e": {"Mo": 0.81, "P": -0.81}, "r²SCAN chemical potentials, in eV from the pure elements'": {"Mo-rich": {"Mo": 0.0, "P": -1.41}, "P-rich": {"Mo": -1.41, "P": 0.0}}}, "values": {"migration barrier, eV": {"r²SCAN": 3.11, "PBEsol": 3.24, "RPBE": 3.18, "optB86b-vdW": 3.17}, "solution energy, eV": {"r²SCAN": 7.63, "PBEsol": 7.49, "RPBE": 7.29, "optB86b-vdW": 7.42}, "highest saddle over the guest's own element, eV": {"r²SCAN": 10.74, "PBEsol": 10.73, "RPBE": 10.47, "optB86b-vdW": 10.58}, "directions": "That barrier is for travel within the (0 0 1) plane or any equivalent.", "migration barrier in all three dimensions, eV": {"r²SCAN": 3.26, "PBEsol": 3.36, "RPBE": 3.25, "optB86b-vdW": 3.26}, "with the guest never resting on a host atom's site": {"lowest such form over the lowest of all, eV": {"r²SCAN": 2.91, "PBEsol": 3.08, "RPBE": 2.79, "optB86b-vdW": 2.9}, "migration barrier from that form, eV": {"r²SCAN": 0.36, "PBEsol": 0.28, "RPBE": 0.46, "optB86b-vdW": 0.36}}, "agreement": "r²SCAN, PBEsol, RPBE and optB86b-vdW put the migration barrier from 3.11 to 3.24 eV, a spread of 4% of r²SCAN's value."}, "rates": {"about": "Each is log₁₀ of a rate in s⁻¹, as ν exp(−E/kT) with that functional's energy. ν is 3 THz, the frequency in a sine-shaped well of the limiting hop's r²SCAN height, length and mass. That leaves out the entropy and the number of equivalent hops, which can add two or more decades, and an error of 0.1 eV is 0.75 decades at 400 °C.", "one interstitial's passages over the highest saddle": {"100 °C": {"r²SCAN": -29.6, "PBEsol": -31.2, "RPBE": -30.5, "optB86b-vdW": -30.3}, "400 °C": {"r²SCAN": -10.8, "PBEsol": -11.8, "RPBE": -11.3, "optB86b-vdW": -11.2}, "800 °C": {"r²SCAN": -2.1, "PBEsol": -2.7, "RPBE": -2.5, "optB86b-vdW": -2.4}}}, "the lowest form, in r²SCAN": {"form": "The guest is on a site of P, 0.05 Å from its centre. An atom of P (2.6 Å from the guest) lies off the sites, 2.19 Å from an atom of Mo.", "guest's nearest atoms' distances, Å": {"P": [2.56, 3.12, 3.2, 3.22, 3.22, 3.32, 3.33], "Mo": [2.58, 2.59, 2.62, 2.62, 2.72, 2.72]}, "guest's Bader charge, e": 0.17, "guest's Bader volume, Å³": 16.6, "guest's moment, μB": 0.0, "relaxation volume, Å³": 27.5, "atoms around the guest (x y z from it, Å)": "P 0.00 1.93 1.69; Mo 0.00 -1.99 -1.65; Mo 0.00 -1.97 1.68; Mo -1.75 1.06 -1.64; Mo 1.75 1.06 -1.64; Mo -1.95 0.89 1.67; Mo 1.95 0.88 1.67; P 0.00 0.05 -3.11; P 0.00 -0.04 3.20; P -1.62 -2.78 0.01; P 1.63 -2.78 0.01; P -3.32 0.01 -0.06; P 3.33 0.01 -0.06; P -1.67 2.90 0.00; P 1.67 2.90 0.00"}, "the highest saddle, in r²SCAN": {"on a hop in which": "the guest moves 2.55 Å, an atom of P moves 1.88 Å and an atom of P moves 1.88 Å", "guest's nearest atoms' distances, Å": {"P": [2.3, 2.3, 2.32], "Mo": [2.56, 2.56, 2.61, 2.61, 2.63, 2.63]}, "guest's Bader charge, e": 0.26, "guest's Bader volume, Å³": 13.9, "guest's moment, μB": 0.0, "relaxation volume, Å³": 28.3, "atoms around the guest (x y z from it, Å)": "P 1.73 1.51 0.00; P -0.15 -2.30 0.00; P -2.06 1.07 0.00; Mo 1.63 -1.07 1.66; Mo 1.63 -1.06 -1.66; Mo -0.15 2.03 1.63; Mo -0.15 2.03 -1.63; Mo -1.81 -1.02 -1.62; Mo -1.81 -1.02 1.62"}, "path": {"about": "Energies here are r²SCAN's with the quicker settings, over form A, which is the lowest with the final ones. These hops can be repeated without end, and each round advances the guest by 2.8 Å along [2 1 0] on average.", "forms": {"A": {"energy, eV": 0.0, "form": "The guest is on a site of P, 0.05 Å from its centre. An atom of P (2.6 Å from the guest) lies off the sites, 2.19 Å from an atom of Mo."}, "B": {"energy, eV": 1.19, "form": "The guest is on a site of P, 0.39 Å from its centre. An atom of P (2.3 Å from the guest) lies off the sites, 2.15 Å from an atom of P."}, "C": {"energy, eV": 0.78, "form": "The guest is on a site of P, 0.04 Å from its centre. An atom of P (3.6 Å from the guest) lies off the sites, 2.15 Å from an atom of P."}}, "hops": [{"from": "A", "to": "B", "in which": "an atom of P moves 1.68 Å", "top, eV": 1.62}, {"from": "B", "to": "B", "in which": "the guest moves 2.55 Å, an atom of P moves 1.88 Å and an atom of P moves 1.88 Å", "top, eV": 3.03}, {"from": "B", "to": "A", "in which": "an atom of P moves 1.68 Å", "top, eV": 1.62}, {"from": "A", "to": "C", "in which": "an atom of P moves 1.49 Å", "top, eV": 1.08}, {"from": "C", "to": "C", "in which": "an atom of P moves 1.7 Å and an atom of P moves 1.7 Å", "top, eV": 1.13}, {"from": "C", "to": "A", "in which": "an atom of P moves 1.49 Å", "top, eV": 1.08}]}, "run_times": ["r²SCAN relaxation of the perfect supercell, in our DFT code (128 atoms): 72 s on 16 vCPUs (AMD EPYC).", "r²SCAN single points at the full cutoff, on the fine mesh with a search for lower electronic states, and on the coarse mesh, in our DFT code (128 atoms): 1,116 s on 16 vCPUs (Intel Xeon).", "single points in PBEsol, RPBE, optB86b-vdW, in our DFT code (128 atoms): 131 s on 8 vCPUs (AMD EPYC).", "relaxations of a reference crystal or molecule in each functional, in our DFT code, 8 runs (1 to 8 atoms): 5 to 62 s each on 8 vCPUs (AMD EPYC).", "a search for forms and paths with the learned potential PET-OMat-S 1.0, which only proposes structures (129 atoms): 1,898 s on 8 vCPUs (Intel Xeon).", "a stretch of the search for the lowest path, which is many r²SCAN relaxations and elastic bands, in our DFT code (129 atoms): 656 s on one H100.", "r²SCAN single points at the full cutoff, on the fine mesh with a search for lower electronic states, and on the coarse mesh, in our DFT code, 4 runs (129 atoms): 35 to 41 s each on one H100.", "single points in PBEsol, RPBE, optB86b-vdW, in our DFT code (129 atoms): 25 s on one H100."]}